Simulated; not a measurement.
{"reaction": "Ni(acac)2 + HI → Ni(acac)I + Hacac", "what": "Protolysis in the gas: the I of HI takes the place of acac on Ni, and that leaves with its H.", "abbreviations": {"Hacac": "acetylacetone (enol), C5H8O2", "acac": "acetylacetonate, C5H7O2"}, "about": "One reaction of two uncharged molecules in the gas. The first is a precursor for atomic layer or chemical vapour deposition, a fragment of one or the product of its earlier exchanges, and the other a co-reactant, etchant, by-product or radical that it may meet. Such reactions run where doses overlap, and are only analogues of those on a surface. The reaction was listed by rule, so the same pair may react faster in another way, and its molecules may never have been made. Each is taken as a monomer, though some, such as BH3 and many of Al's, dimerise. Formulas show which atoms are joined, and no multiple bonds.", "method": {"program": "PySCF 2.15.1, in Gaussian basis sets with density fitting. Elements beyond Kr have scalar-relativistic core potentials, and lighter ones no relativity.", "search": "The learned potential OrbMol-v2 searched each molecule's shapes, conformers and spins. It sought the path from random guesses with the bonds half made, and by drawing the free molecules together, and followed each saddle down on both sides. Isomers of one complex are taken to interconvert freely.", "structures": "The lowest few forms of each molecule and the lowest path's saddles were relaxed in ωB97X-D3(BJ), in def2-TZVP with def2-SVP on C and H. So were that path's intermediates, and the reactants' complex and the deepest one where the potential binds them by over 34 kJ/mol, in one whole spin. That functional also gave the harmonic vibrations (by finite differences), the dipoles, the Mayer bond orders and the Hirshfeld charges, whose free atoms are spherical, spin-restricted Hartree–Fock ones. A structure that is marked as repeated is ωB97X-V's instead, as are its vibrations.", "energies": "Single points on those structures in def2-TZVPD, with no counterpoise correction. ωB97M-V is the main method, and each molecule has the spin that is lowest in it. Open shells are unrestricted, and so is a singlet saddle, pair's complex or molecule with a partly filled d shell, where ωB97X-D3(BJ) finds that lower. Those states were tested for stability only in that functional, from which the others start. The d⁰ molecules of Cr, Ru and Os were tested too, unless a doubt says otherwise, but are taken as open shells only where all four functionals prefer that by 8 kJ/mol or more, since exact exchange favours it. Other singlet molecules are restricted and untested. r²SCAN has no exact exchange, and usually puts barriers too low. Spin–orbit coupling is left out, but for the levels of free O, OH and halogen atoms, which are from separate first-order PBE0 runs in our DFT code.", "thermal_terms": "Ideal gases at 1 bar, of rigid rotors with unscaled harmonic vibrations, each in one conformer. The entropy of modes under about 100 cm⁻¹ is damped by Grimme's formula. All the methods share these terms.", "rates": "Transition-state theory from the free reactants over each saddle, with Eckart's tunnelling. That is in series with their meeting, as hard spheres 5 Å across, and with the products' parting, by detailed balance with such a meeting (or for a single product, with its falling apart at kT/h). They're forward rates, in the limit of high pressure, with any complex in a steady state. An error of 10 kJ/mol changes one eightfold at 300 °C. The shared entropies' error can be tenfold too, and isn't in the spread."}, "known_errors": ["Against measurements on small molecules, ωB97M-V missed three of our five marks. Its reaction enthalpies are off by 7 kJ/mol on average (8%) in 27 cases with no transition metal, which passed, and by 20 (24%) in 14 with one, which missed. Its 16 rates of abstraction are off threefold on average, which passed. Its 12 other rates are off twentyfold, and their changes between like cases by 106%, which missed. The worst are its only two of transition metals: Ti(NMe2)4 with NH3 is ten million times too slow, for no known reason, and Fe(CO)4 with H2, which changes spin, 20,000 times too fast. Its 20 activation energies are off by 7 kJ/mol (42%), which missed. In that order CCSD(T), which lacks that Ti case, is off by 6%, 16%, elevenfold, eightfold and 21%. Four more cases have no calculated rate. Nearly all the rates are of silanes and germanes, and none is of Mo, W, Ru, Rh or Ir, nor of an exchange between centres, a silylation, an addition to an oxo or a transfer of O.", "In 47 random cases with a rate, most of them small, a separate search from other random starts gave one over ten times higher in 1 (2%), by 300,000 times, and over ten times lower in 2.", "DFT refines only the potential's lowest saddle for a stage, unless that fails. "], "molecules": {"Ni(acac)2": {"spin": "triplet", "other_spins_over_it_kJ_mol": {"singlet": {"ωB97M-V": 2.5, "PW6B95-D3(BJ)": -3.7, "PBE0-D3(BJ)": 3.9, "r²SCAN-D4": -16.6}}, "reacting_bonds": ["Ni–O 1.93 Å, order 0.53; summed over that group's 2 donor atoms, 1.03"], "charges_e": ["Ni +0.42"], "dipole_D": 0.79, "symmetry_number": 2}, "HI": {"spin": "singlet", "reacting_bonds": ["H–I 1.61 Å, order 0.99"], "dipole_D": 0.51, "symmetry_number": 1}, "Ni(acac)I": {"spin": "triplet", "other_spins_over_it_kJ_mol": {"singlet, as one determinant that mixes spins (⟨S²⟩ is 0.73 in ωB97M-V), so the pure spin's gap can be twice this": {"ωB97M-V": 40.9, "PW6B95-D3(BJ)": 33.3, "PBE0-D3(BJ)": 37.8, "r²SCAN-D4": 33.9}}, "reacting_bonds": ["Ni–I 2.43 Å, order 1.11"], "charges_e": ["Ni +0.36"], "dipole_D": 6.05, "symmetry_number": 1}, "Hacac": {"spin": "singlet", "reacting_bonds": ["H–O 1.01 Å, order 0.86"], "dipole_D": 3.23, "symmetry_number": 1}}, "reaction_enthalpy_at_298_K_kJ_mol": {"ωB97M-V": 10.4, "PW6B95-D3(BJ)": 5.9, "PBE0-D3(BJ)": -0.3, "r²SCAN-D4": 5.9, "range": "10.7 kJ/mol, of values near zero", "signs": "too near zero to tell"}, "of_which_zero_point_kJ_mol": 14.2, "reaction_entropy_at_298_K_J_mol_K": 40.7, "ωB97M-V_reaction_free_energy_at_1_bar_kJ_mol": {"100 °C": -5.1, "200 °C": -9.4, "300 °C": -13.6, "400 °C": -17.6}, "paths": [{"whole_spin": "triplet", "tries": 160, "path": "The lowest found. A lower one may exist.", "stages": [{"repeated": "So it was repeated in ωB97X-V, which gave any structure and vibrations here. ", "saddle_between": "the reactants' complex and the products' complex, by descents in DFT", "imaginary_mode_cm-1": "462i", "enthalpy_over_the_free_reactants_at_298_K_kJ_mol": {"ωB97M-V": -11.7, "PW6B95-D3(BJ)": -9.5, "PBE0-D3(BJ)": -24.1, "r²SCAN-D4": -25.1, "range": "15.6 kJ/mol, 89% of their mean size", "signs": "agree"}, "of_which_zero_point_kJ_mol": -0.9, "entropy_at_298_K_J_mol_K": -137.8, "parting": ["Ni–O 1.96 Å, order 0.48; summed over that group's 2 donor atoms, 0.85", "H–I 1.87 Å, order 0.66"], "forming": ["Ni–I 3.84 Å, order 0.06", "H–O 1.22 Å, order 0.39"], "charge_on_the_first_reactants_atoms_e": 0.31, "spin_on_them": 2.0, "structure_Å": "Ni 0.00 0.00 0.00; C -2.70 3.17 1.00; H -3.77 3.21 1.24; H -2.12 3.72 1.75; H -2.52 3.67 0.03; C -2.20 1.76 0.92; O -0.92 1.62 0.64; C -3.02 0.67 1.14; H -4.06 0.86 1.41; C -2.59 -0.70 1.08; C -3.59 -1.78 1.42; H -3.08 -2.60 1.94; H -3.99 -2.18 0.48; H -4.42 -1.40 2.03; O -1.44 -1.09 0.74; C 0.06 0.12 -4.19; H 0.14 1.21 -4.28; H 0.71 -0.36 -4.94; H -0.99 -0.16 -4.36; C 0.45 -0.25 -2.78; O -0.35 0.16 -1.88; C 1.63 -0.98 -2.54; H 2.22 -1.28 -3.41; C 2.13 -1.33 -1.28; C 3.43 -2.09 -1.16; H 3.25 -3.01 -0.58; H 3.86 -2.34 -2.14; H 4.14 -1.47 -0.59; O 1.57 -1.05 -0.16; I 1.02 3.66 -0.57; H -0.27 2.57 0.22"}], "lowest_complexes_found": [{"what": "the products' complex", "enthalpy_over_the_free_reactants_at_298_K_kJ_mol": {"ωB97M-V": -81.1, "PW6B95-D3(BJ)": -77.6, "PBE0-D3(BJ)": -86.5, "r²SCAN-D4": -81.5, "range": "8.9 kJ/mol, 11% of their mean size", "signs": "agree"}, "entropy_at_298_K_J_mol_K": -139.1, "parting": ["Ni–O 2.03 Å, order 0.32", "H–I 4.96 Å, order 0.00"], "forming": ["Ni–I 2.50 Å, order 0.94", "H–O 1.00 Å, order 0.90"], "charge_on_the_first_reactants_atoms_e": 0.18, "spin_on_them": 1.92}]}], "rates": {"°C": [100, 200, 300, 400], "log10_rate_constant_cm3_per_molecule_and_s": {"ωB97M-V": [-12.1, -12.3, -12.4, -12.5], "PW6B95-D3(BJ)": [-12.4, -12.5, -12.6, -12.7], "PBE0-D3(BJ)": [-10.4, -11.0, -11.3, -11.6], "r²SCAN-D4": [-10.3, -10.8, -11.2, -11.5], "range": [2.1, 1.7, 1.4, 1.2]}, "ωB97M-V_log10_chance_per_collision": [-2.4, -2.7, -2.9, -3.0], "ωB97M-V_limited_at_300_°C_by": "a saddle", "ωB97M-V_tunnelling_factor_at_the_highest_saddle": [1.0, 1.0, 1.0, 1.0]}, "doubts": ["Some of these results are doubtful; see the notes after them."], "notes_on_the_results": {"doubts": ["Ni(acac)2 is lower as a singlet in PW6B95-D3(BJ) (4 kJ/mol) and r²SCAN-D4 (17 kJ/mol), but every method's values are for the triplet.", "Its highest saddle lies below the free reactants in electronic energy, where transition-state theory overstates the rate. No barrier was sought on the way into the complex before it."]}, "run_times": ["search over shapes, conformers and spins, with the learned potential OrbMol-v2 (29 atoms): 203 s on 16 vCPUs (AMD EPYC).", "ωB97X-D3(BJ) relaxations and vibrations, and single points in four functionals, in PySCF (29 atoms): 9,470 s on 16 vCPUs (AMD EPYC).", "search over shapes, conformers and spins, with the learned potential OrbMol-v2, 3 runs (2 to 16 atoms): 7 to 84 s each on 4 vCPUs (AMD EPYC, Intel Xeon).", "ωB97X-D3(BJ) relaxations and vibrations, and single points in four functionals, in PySCF (2 atoms): 11 s on 4 vCPUs (AMD EPYC).", "ωB97X-D3(BJ) relaxations and vibrations, and single points in four functionals, in PySCF, 2 runs (15 to 16 atoms): 399 to 6,734 s each on 8 vCPUs (AMD EPYC).", "search for a reaction's path, with the learned potential OrbMol-v2, 2 runs (31 atoms): 1,272 to 1,689 s each on 16 vCPUs (AMD EPYC).", "ωB97X-D3(BJ) saddle search and vibrations, and single points in four functionals, in PySCF (31 atoms): 41,125 s on 32 vCPUs (AMD EPYC).", "ωB97X-V saddle search and vibrations, and single points in four functionals, in PySCF (31 atoms): 29,005 s on 32 vCPUs (AMD EPYC).", "ωB97X-D3(BJ) relaxation of a complex, its vibrations, and single points in four functionals, in PySCF (31 atoms): 8,418 s on 32 vCPUs (AMD EPYC)."]}